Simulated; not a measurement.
{"formula": "Cm2PN4", "space_group": "Pnma", "property": "plasma frequency and Fermi velocity", "method": {"name": "r²SCAN", "program": "The DFT code and BoltzTraP2 26.3.1", "known_error": "In our tests on 28 metals, its plasma frequencies missed the measured ones by 13% in the median and were mostly too high, most of all in the magnets Fe and FeSn, at 1.7 and 2.6 times the measured."}, "notes": ["BoltzTraP2 interpolated the bands from 693 irreducible k-points. The sums over the Fermi surface are at 300 K, without spin–orbit coupling. The plasma frequency is Drude's, unscreened. All electrons are taken to have one mean free path λ, which isn't calculated. Correlations that make electrons heavier are left out.", "In reality an actinide's 5f bands are much changed by spin–orbit coupling and by correlation, which are left out, so these figures are only a rough guide wherever those bands reach the Fermi level.", "These are the figures of the magnetic order that is given, and can change much with that order.", "The remaining notes are on the crystal's structure and ground state.", "Nearly all the compounds of Cm from which the hull is built are copies of like elements' compounds, so a missing competing phase is likelier than usual.", "r²SCAN can choose the wrong magnetic order in a metal."], "structure": {"cell": {"a": 6.857, "b": 5.454, "c": 9.572}, "sites": [["Cm", "4c", -0.003, 0.25, 0.1961], ["Cm", "4c", 0.1541, 0.25, 0.5713], ["P", "4c", 0.2201, 0.25, 0.9206], ["N", "4c", 0.313, 0.25, 0.0795], ["N", "4c", 0.4845, 0.25, 0.5779], ["N", "8d", 0.1929, 0.5044, 0.3488]], "relaxed_in": "r²SCAN", "starting_structure": "a guess, made by putting other elements into another crystal's structure, with its cell estimated from like compounds, by learned potentials and a fit to DFT's volumes"}, "values": {"plasma_frequency_eV": 1.86, "rms_fermi_velocity_1e5_m_per_s": 2.3, "resistivity_times_mean_free_path_1e-16_ohm_m2": 34.5, "lowest_plasma_frequency_eV": 1.51, "highest_plasma_frequency_eV": 2.37, "resistivity_times_mean_free_path_along_best_axis_1e-16_ohm_m2": 21.8, "resistivity_times_mean_free_path_along_worst_axis_1e-16_ohm_m2": 51.5, "spin_polarisation_of_current_percent": 100}, "ground_state": {"method": "r²SCAN", "program": "dft", "energy_above_hull_meV_per_atom": 0, "magnetic_order": "ferromagnetic"}, "notes_on_the_results": {"notes": ["The plasma frequency is 2.37 eV along a, 1.57 along b and 1.51 along c, with a root mean square of 1.86.", "The resistivity times λ is 21.8 × 10⁻¹⁶ Ω m² along a, 46.3 along b and 51.5 along c, with a harmonic mean of 34.5.", "The mean plasma frequency is 1.86 eV for the majority spin and 0.00 eV for the minority spin, which add in squares. In these sums the two spins have 0.32 and 0.00 states per eV and atom. With one relaxation time, the current's spin polarisation is 100%, in favour of the majority spin.", "The remaining notes are on the crystal's structure and ground state.", "The ground state's Fermi level lies about 0.8 eV below a gap of about 1.7 eV, with 4 holes between them for every 28 atoms."]}, "run_times": {"this_property": ["r²SCAN single point with band energies, 13 runs (28 atoms, 240 k-points, spin-polarised): from 3.3 min (bands at 160 k-points) to 6.8 min (bands at 231 k-points) on 16 vCPUs (Intel Xeon), summing to 56 min.", "BoltzTraP2, band interpolation and Boltzmann transport, 4 runs (28 atoms, 13 bands): from 3 s (272 irreducible k-points) to 5 s (693 irreducible k-points) on 4 vCPUs, summing to 16 s.", "Together these used 15 vCPU-hours."]}}